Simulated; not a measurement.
{"subject": "Diffusion of P in place of Si, with one Si vacancy, along the coincidence interface of tetragonal MoSi2(110) with Si-terminated 3C-SiC(111)", "series": ["Vacancies, alone or with a guest, diffusing along the coincidence interface of tetragonal MoSi2(110) with Si-terminated 3C-SiC(111), in which the moving element changes", "Diffusion of P in place of Si, with one Si vacancy, along interfaces of MoSi2 (C11b), in which the liner or cap changes"], "method": "Plane-wave PAW r²SCAN, at a cutoff of 450 eV, with no spin–orbit coupling, zero-point energy, tunnelling or entropy. The periodic cell has 144 sites and one defect, 9.0 Å from its images. Its size is fixed, as are the atoms at its second interface, 13.5 Å away through the MoSi2 and 10.5 Å on the other side. The perfect crystal's cell has 81 sites, and meshes that are about as dense. The perfect crystal's lowest form was also relaxed in r²SCAN in a cell of 432 sites. That changes its lowest energy by -0.36 eV in r²SCAN, -0.28 eV in PBEsol and -0.29 eV in RPBE, and the segregation energies count from there. The perfect crystal's barriers are still the smaller cell's. A learned potential proposed the defect's forms and the hops between them, some of several atoms at once, from 4.5 Å into the MoSi2, where heights are negative, to 1.0 Å beyond the interface. Any Si site of the SiC in that zone counted as the wire's do. The guest wasn't tried on the other sites of the SiC or inside that, where it may lie lower. An optimiser of ours then relaxed on r²SCAN's forces the forms that might be lowest, and the forms and saddles of the lowest routes, aiming at 0.03 eV/Å, on 6 k-points and with a Gaussian smearing of 0.25 eV. Those runs had no spin. It passed by those of the host's hops that the potential, corrected by the case's DFT results, put about 0.3 eV or more under their route's top. Hops in which atoms pass from site to site in a ring round the cell, or that take an antisite about half its width from the rest of the defect, were left out. Each relaxed hop was traced from end to end, in steps that move no atom by more than about 1 Å, so a short one may have no points but its ends and its top. No frequencies were calculated. Each energy is a single point on 35 k-points, with a search for lower electronic states, extrapolated from a smearing of 0.15 eV. There the program solves a few k-points and interpolates to the rest, and the search's trials take a coarser mesh. The other methods are such single points on r²SCAN's deciding structures, on 35 k-points, scaled to their own volume of MoSi2: PBEsol (390 eV, lengths × 0.9978) and RPBE (390 eV, lengths × 1.0101). Lengths, charges and moments are r²SCAN's. A route is a chain of hops that carries P on without end, at least partly along the named direction, and its migration barrier is its highest point over that defect's lowest form. A guest and its vacancy or extra atom travel together, within about half the cell's width, so routes on which they part are left out. Of the host's atoms only Si was sent from site to site, so forms and routes with antisites weren't sought, though any that turned up count. They could raise or lower the barrier. Each migration barrier counts from the lowest state in its own cell, so where the interface binds the mover it can have a higher one than the crystal and still carry more.", "known_errors": "In random cases without a gap, a second search, twice as hard and on another potential, changed the easiest direction's value by 0.03 eV on average (2% of the mean value), and by over 0.1 eV in 4 of 32, and the other direction's by 0.02 eV on average (1% of the mean value), and by over 0.1 eV in 3 of 32. In tests, mostly of metals' grain boundaries, a new search in a cell of about twice the area changed the easiest direction's value by 0.15 eV on average (8% of the mean value), and by over 0.1 eV in 7 of 12, and the other direction's by 0.13 eV on average (6% of the mean value), and by over 0.1 eV in 3 of 11. One ordered boundary or interface at 0 K isn't a real one, which is more disordered and has many routes. In MoSi2 and WSi2 a defect's energy can converge slowly with the cell's size. So a weak binding's sign may differ at a lower coverage. ", "lab_check": "This sort missed its lab check, of activation energies along wires' interfaces. Differences between liners or caps were off by 0.39 eV, or 128% of their measured size. Real liners and caps are often amorphous, and ours are crystals.", "clean_interface": {"method": "r²SCAN", "surface_cells_of_wire_and_partner": [4, 9], "angle_between_their_shortest_lattice_vectors_deg": 0.1, "wire_strain_percent": 0, "partner_principal_strains_percent": [-2.0, -2.3], "wire_thickness_A": 13.5, "partner_thickness_A": 10.5, "wire_atoms_in_a_full_layer": 12, "wire_atoms_added_at_the_interface": 0, "wires_outer_layers": [{"atoms": 12, "spacing_from_the_partners_first_layer_A": 2.42}], "pairs_across_the_interface": {"Mo-C": {"shortest_A": 3.04}, "Mo-Si": {"shortest_A": 2.52, "within_3.18_A": {"pairs_per_nm2": 9.9, "mean_A": 2.78}}, "Si-C": {"shortest_A": 3.09}, "Si-Si": {"shortest_A": 2.34, "within_2.66_A": {"pairs_per_nm2": 2.8, "mean_A": 2.4}}}, "work_of_separation_J_m2": 3.28, "work_of_parting_one_layer_within_the_wire_J_m2": 4.05, "found_by": "learned potentials' searches over translations and the number of the wire's formula units, with the lowest forms relaxed in r²SCAN. The orientation and termination were chosen, and the interface was kept sharp."}, "in_the_perfect_crystal": [{"defect": "P in place of Si, with one Si vacancy", "searched": {"PET-MAD": {"starts": 42, "forms": 12, "paths": 32}, "r²SCAN": {"forms": 6, "paths": 5}}, "forms": [{"form": "A", "P": {"neighbours_A": {"Mo": [2.52, 2.52, 2.52, 2.52, 2.79], "Si": [2.74, 2.74, 2.74, 2.74, 3.22, 3.22, 3.22, 3.22]}, "next_atom_beyond_those_A": 3.94, "Voronoi_volume_A3": 15.0, "from_the_nearest_Si_site_A": 0.2, "Bader_charge_e": -0.76}, "emptiest_Si_site_before_it_was_emptied": {"neighbours_A": {"Si": [2.58, 2.63, 2.63, 2.63, 2.63, 3.2, 3.2, 3.2, 3.2], "Mo": [2.6, 2.6, 2.6, 2.6, 2.62]}, "next_atom_beyond_those_A": 4.11, "Voronoi_volume_A3": 13.4}, "nearest_atom_to_that_site_now_A": 2.37, "P_to_that_A": 2.37, "over_the_lowest_form_eV": {"r²SCAN": 0.0}}, {"form": "B", "P": {"neighbours_A": {"Mo": [2.5, 2.59, 2.59, 2.62, 2.68], "Si": [2.62, 2.62, 2.62, 2.75, 3.06, 3.06, 3.3, 3.3]}, "next_atom_beyond_those_A": 4.05, "Voronoi_volume_A3": 14.7, "from_the_nearest_Si_site_A": 0.12, "Bader_charge_e": -0.73}, "emptiest_Si_site_before_it_was_emptied": {"neighbours_A": {"Si": [2.58, 2.63, 2.63, 2.63, 2.63, 3.2, 3.2, 3.2, 3.2], "Mo": [2.6, 2.6, 2.6, 2.6, 2.62]}, "next_atom_beyond_those_A": 4.11, "Voronoi_volume_A3": 13.4}, "nearest_atom_to_that_site_now_A": 2.45, "P_to_that_A": 2.52, "over_the_lowest_form_eV": {"r²SCAN": 0.2}}, {"form": "C", "P": {"neighbours_A": {"Mo": [2.52, 2.56, 2.56, 2.56, 2.62], "Si": [2.59, 2.67, 2.67, 2.67, 2.78, 3.22, 3.22, 3.23, 3.23]}, "next_atom_beyond_those_A": 4.09, "Voronoi_volume_A3": 13.5, "from_the_nearest_Si_site_A": 0.02, "Bader_charge_e": -0.75}, "emptiest_Si_site_before_it_was_emptied": {"neighbours_A": {"Si": [2.58, 2.63, 2.63, 2.63, 2.63, 3.2, 3.2, 3.2, 3.2], "Mo": [2.6, 2.6, 2.6, 2.6, 2.62]}, "next_atom_beyond_those_A": 4.11, "Voronoi_volume_A3": 13.4}, "nearest_atom_to_that_site_now_A": 2.44, "P_to_that_A": 4.53, "over_the_lowest_form_eV": {"r²SCAN": 0.26}}, {"form": "D", "P": {"neighbours_A": {"Mo": [2.55, 2.55, 2.57, 2.57, 2.62], "Si": [2.59, 2.67, 2.67, 2.7, 2.7]}, "next_atom_beyond_those_A": 3.19, "Voronoi_volume_A3": 13.5, "from_the_nearest_Si_site_A": 0.03, "Bader_charge_e": -0.76}, "emptiest_Si_site_before_it_was_emptied": {"neighbours_A": {"Si": [2.58, 2.63, 2.63, 2.63, 2.63, 3.2, 3.2, 3.2, 3.2], "Mo": [2.6, 2.6, 2.6, 2.6, 2.62]}, "next_atom_beyond_those_A": 4.11, "Voronoi_volume_A3": 13.4}, "nearest_atom_to_that_site_now_A": 2.46, "P_to_that_A": 5.24, "over_the_lowest_form_eV": {"r²SCAN": 0.28}}, {"form": "E", "P": {"neighbours_A": {"Si": [2.33, 2.33], "Mo": [2.37, 2.37]}, "next_atom_beyond_those_A": 2.8, "Voronoi_volume_A3": 16.2, "from_the_nearest_Si_site_A": 1.42, "Bader_charge_e": -0.96}, "emptiest_Si_site_before_it_was_emptied": {"neighbours_A": {"Si": [2.58, 2.63, 2.63, 2.63, 2.63, 3.2, 3.2, 3.2, 3.2], "Mo": [2.6, 2.6, 2.6, 2.6, 2.62]}, "next_atom_beyond_those_A": 4.11, "Voronoi_volume_A3": 13.4}, "nearest_atom_to_that_site_now_A": 1.43, "P_to_that_A": 1.43, "over_the_lowest_form_eV": {"r²SCAN": 0.72}}], "main_hops": [{"hop": 1, "between_forms": ["B", "E"], "atoms_that_move_A": [["P", 1.32]], "P_at_the_top": {"neighbours_A": {"Mo": [2.33, 2.38, 2.66], "Si": [2.36, 2.48, 2.86]}, "next_atom_beyond_those_A": 2.99, "Voronoi_volume_A3": 16.2, "Bader_charge_e": -0.74}, "top_over_its_two_ends_eV": {"r²SCAN": [0.56, 0.04]}, "top_over_the_lowest_form_eV": {"r²SCAN": 0.76}}, {"hop": 2, "between_forms": ["B", "C"], "atoms_that_move_A": [["Si", 2.29]], "Si_at_the_top": {"neighbours_A": {"Mo": [2.36, 2.36], "Si": [2.55, 2.56, 2.65, 2.65]}, "next_atom_beyond_those_A": 3.15, "Voronoi_volume_A3": 16.5, "Bader_charge_e": 0.09}, "top_over_its_two_ends_eV": {"r²SCAN": [0.57, 0.5]}, "top_over_the_lowest_form_eV": {"r²SCAN": 0.76}}, {"hop": 3, "between_forms": ["D", "one that isn't listed"], "atoms_that_move_A": [["Si", 2.33]], "Si_at_the_top": {"neighbours_A": {"Mo": [2.36, 2.36], "Si": [2.55, 2.55, 2.63, 2.65]}, "next_atom_beyond_those_A": 3.15, "Voronoi_volume_A3": 16.4, "Bader_charge_e": 0.09}, "top_over_the_lowest_form_eV": {"r²SCAN": 0.82}}, {"hop": 4, "between_forms": ["D", "C"], "atoms_that_move_A": [["Si", 2.34]], "Si_at_the_top": {"neighbours_A": {"Mo": [2.36, 2.37], "Si": [2.48, 2.48, 2.7, 2.72]}, "next_atom_beyond_those_A": 3.06, "Voronoi_volume_A3": 16.4, "Bader_charge_e": 0.07}, "top_over_its_two_ends_eV": {"r²SCAN": [0.57, 0.59]}, "top_over_the_lowest_form_eV": {"r²SCAN": 0.86}}], "lowest_route_in_any_direction": {"hops_in_a_repeat": 16, "repeat_A": 3.2, "highest_hop": 4, "migration_barrier_eV": {"r²SCAN": 0.86, "PBEsol": 0.82, "RPBE": 0.77}}}], "at_the_interface": [{"defect": "P in place of Si, with one Si vacancy", "searched": {"PET-MAD": {"starts": 272, "forms": 236, "paths": 356}, "r²SCAN": {"forms": 18, "paths": 13, "further_tops_looked_at": 4}}, "forms": [{"form": "A", "P": {"height_A": -1.03, "neighbours_A": {"Si": [2.31], "Mo": [2.34, 2.36, 2.48]}, "next_atom_beyond_those_A": 3.26, "Voronoi_volume_A3": 18.2, "from_the_nearest_Si_site_A": 1.23, "Bader_charge_e": -1.07, "moment_muB": 0.01}, "emptiest_Si_site_before_it_was_emptied": {"height_A": -1.27, "neighbours_A": {"Si": [2.52, 2.56, 2.57, 2.62, 2.87, 2.93, 3.14, 3.18], "Mo": [2.58, 2.61, 2.63, 2.63], "C": [3.15]}, "next_atom_beyond_those_A": 3.47, "Voronoi_volume_A3": 14.1}, "nearest_atom_to_that_site_now_A": 1.35, "P_to_that_A": 1.35, "over_the_lowest_form_eV": {"r²SCAN": 0.0}}, {"form": "B", "P": {"height_A": -1.02, "neighbours_A": {"Si": [2.27, 2.74, 2.77, 2.79], "Mo": [2.59, 2.64, 2.66, 2.71]}, "next_atom_beyond_those_A": 3.3, "Voronoi_volume_A3": 16.2, "from_the_nearest_Si_site_A": 0.08, "Bader_charge_e": -1.11}, "emptiest_Si_site_before_it_was_emptied": {"height_A": -1.14, "neighbours_A": {"Mo": [2.58, 2.63, 2.63, 2.69], "Si": [2.58, 2.63, 2.66, 2.66, 2.69]}, "next_atom_beyond_those_A": 2.96, "Voronoi_volume_A3": 14.4}, "nearest_atom_to_that_site_now_A": 2.48, "P_to_that_A": 2.6, "over_the_lowest_form_eV": {"r²SCAN": 0.54}}, {"form": "C", "P": {"height_A": -1.18, "neighbours_A": {"Mo": [2.53, 2.55, 2.61, 2.65], "Si": [2.6, 2.67, 2.71, 2.72]}, "next_atom_beyond_those_A": 3.18, "Voronoi_volume_A3": 15.9, "from_the_nearest_Si_site_A": 0.26, "Bader_charge_e": -0.8}, "emptiest_Si_site_before_it_was_emptied": {"height_A": -1.04, "neighbours_A": {"Si": [2.34, 2.62, 2.66, 2.67, 2.7], "Mo": [2.61, 2.62, 2.69, 2.71]}, "next_atom_beyond_those_A": 3.28, "Voronoi_volume_A3": 14.3}, "nearest_atom_to_that_site_now_A": 2.27, "P_to_that_A": 2.55, "over_the_lowest_form_eV": {"r²SCAN": 1.38}}], "main_hops": [{"hop": 1, "between_forms": ["C", "B"], "atoms_that_move_A": [["P", 2.5]], "P_at_the_top": {"height_A": -0.95, "neighbours_A": {"Mo": [2.39, 2.41, 2.55], "Si": [2.46]}, "next_atom_beyond_those_A": 2.91, "Voronoi_volume_A3": 17.2, "Bader_charge_e": -0.88}, "top_over_its_two_ends_eV": {"r²SCAN": [0.48, 1.32]}, "top_over_the_lowest_form_eV": {"r²SCAN": 1.87}}], "lowest_route_along_[-111]": {"hops_in_a_repeat": 23, "repeat_A": {"[-111]": 4.5, "the normal to [-111]": 7.84}, "highest_hop": 1, "migration_barrier_eV": {"r²SCAN": 1.87, "PBEsol": 1.51, "RPBE": 1.62}}, "lowest_route_along_the_normal_to_[-111]": {"hops_in_a_repeat": 23, "repeat_A": {"[-111]": 4.5, "the normal to [-111]": 7.84}, "highest_hop": 1, "migration_barrier_eV": {"r²SCAN": 1.87, "PBEsol": 1.51, "RPBE": 1.62}}}], "result": {"in the perfect crystal": {"migration_barrier_eV": {"r²SCAN": 0.86, "PBEsol": 0.82, "RPBE": 0.77}}, "along [-111]": {"migration_barrier_eV": {"r²SCAN": 1.87, "PBEsol": 1.51, "RPBE": 1.62}}, "along the normal to [-111]": {"migration_barrier_eV": {"r²SCAN": 1.87, "PBEsol": 1.51, "RPBE": 1.62}}, "segregation_energy_eV_negative_if_bound": {"r²SCAN": -1.04, "PBEsol": -0.66, "RPBE": -0.81}, "easiest_top_over_the_lowest_state_in_the_perfect_crystal_eV": {"r²SCAN": 0.83, "PBEsol": 0.85, "RPBE": 0.8}, "easiest_direction_less_the_perfect_crystal_eV": {"r²SCAN": 1.01, "PBEsol": 0.69, "RPBE": 0.85}, "agreement": "The methods agree on the sign. In r²SCAN, PBEsol and RPBE the migration barrier is higher along the interface. They span 0.32 eV, or 32% of the largest.", "with_the_segregation_energy_counted": {"about": "That difference plus the segregation energy is the change in the activation energy of the flux that this defect carries, while it's dilute and in equilibrium with the perfect crystal. A strongly bound one soon fills its sites, and then gains less. Another defect may carry more.", "easiest_direction_less_the_perfect_crystal_eV": {"r²SCAN": -0.03, "PBEsol": 0.02, "RPBE": 0.04}, "agreement": "In r²SCAN, PBEsol and RPBE the difference is within 0.05 eV of zero."}, "log10_rates": {"about": "The common logarithm of (kT/h) exp(−E/kT), per second, with that migration barrier as E. The prefactor is assumed, and entropies and correlation are left out, so it may be off by a few powers of ten. It's for a defect that is already there.", "at_100_C": {"easiest direction": {"r²SCAN": -12.4, "PBEsol": -7.5, "RPBE": -9.0, "spread": 4.9}, "perfect crystal": {"r²SCAN": 1.3, "PBEsol": 1.8, "RPBE": 2.5, "spread": 1.2}}, "at_400_C": {"easiest direction": {"r²SCAN": -0.9, "PBEsol": 1.8, "RPBE": 1.0, "spread": 2.7}, "perfect crystal": {"r²SCAN": 6.7, "PBEsol": 7.0, "RPBE": 7.4, "spread": 0.7}}}}, "structures": {"of": "P in place of Si, with one Si vacancy, at the interface, relaxed in r²SCAN", "cell_A": [[9.0347, 0.0, 0.0], [4.4959, 7.8367, 0.0], [-0.4958, 0.0552, 24.0466]], "interface_at_z_A": 12.02, "symbols": "Mo Mo Mo Mo C C C C C C C C C Si Si Si Si Si Si Si Si Si Si Si Si Si Si Si Si Si Mo Mo Mo Mo Mo Mo Mo Mo Mo Mo Mo Mo Mo Mo Mo Mo Mo Mo Mo Mo C C C C C C C C C C C C C C C C C C C C C C C C C C C Si Si Si Si Si Si Si Si Si Si Si Si Si Si Si Si Si Si Si Si Si Si Si Si Si Si Si Si Si Si Si Si Si Si Si Si Si Si Si Si Si Si Si Si Si Si Si Si Si Si Si Si Si Si Si Si Si Si Si Si Si Si Si Si Si P", "lowest_form_A": [[0.6, 0.37, 23.58], [5.13, 0.35, 23.55], [2.84, 4.3, 23.55], [7.38, 4.29, 23.73], [2.94, 1.72, 21.39], [5.98, 6.99, 21.56], [4.38, 4.33, 21.5], [9.02, 1.74, 21.56], [11.99, 6.96, 21.32], [10.52, 4.35, 21.49], [5.92, 1.68, 21.5], [8.99, 6.99, 21.49], [7.46, 4.34, 21.49], [2.88, 1.68, 23.28], [9.58, 2.96, 23.5], [7.33, 1.66, 23.64], [5.14, 2.99, 23.62], [5.07, 5.56, 23.64], [11.91, 6.91, 23.2], [9.64, 5.6, 23.67], [7.32, 6.86, 23.5], [4.45, 2.6, 20.82], [7.48, 7.83, 20.81], [5.95, 5.2, 20.93], [1.46, 2.62, 20.82], [4.48, 7.85, 20.84], [2.94, 5.21, 20.77], [7.46, 2.6, 20.94], [10.46, 7.82, 20.77], [8.96, 5.22, 20.91], [6.74, 6.17, 1.82], [11.26, 6.17, 1.81], [4.49, 2.25, 1.78], [9.01, 2.25, 1.82], [7.89, 4.2, 4.08], [3.37, 4.19, 4.05], [5.64, 0.28, 4.05], [1.12, 0.28, 4.05], [9.04, 2.22, 6.32], [4.52, 2.22, 6.29], [11.29, 6.14, 6.29], [6.77, 6.14, 6.32], [1.14, 0.24, 8.59], [5.67, 0.25, 8.51], [3.4, 4.17, 8.51], [7.94, 4.15, 8.62], [6.74, 6.02, 10.8], [11.36, 6.06, 10.75], [4.52, 2.26, 10.65], [9.21, 2.19, 10.91], [7.43, 4.38, 13.95], [5.95, 1.76, 13.87], [8.91, 6.99, 13.82], [4.43, 4.38, 13.82], [2.91, 1.75, 13.84], [5.89, 7.01, 13.95], [10.43, 4.38, 13.89], [8.93, 1.77, 13.93], [11.95, 6.99, 13.9], [7.43, 6.11, 16.44], [5.93, 3.5, 16.43], [4.43, 0.89, 16.38], [4.42, 6.1, 16.43], [2.93, 3.49, 16.37], [1.43, 0.9, 16.43], [10.43, 6.11, 16.39], [8.95, 3.5, 16.45], [7.45, 0.88, 16.44], [7.44, 7.83, 18.93], [5.93, 5.23, 19.0], [4.44, 2.61, 18.93], [4.45, 7.85, 18.94], [2.92, 5.22, 18.89], [1.43, 2.62, 18.94], [10.45, 7.84, 18.9], [8.96, 5.23, 18.99], [7.45, 2.6, 19.0], [9.0, 7.49, 1.74], [2.22, 0.94, 1.71], [4.5, 7.49, 1.72], [6.74, 0.92, 1.78], [6.75, 3.56, 1.83], [4.45, 4.86, 1.78], [2.25, 3.56, 1.74], [9.0, 4.86, 1.83], [10.16, 5.51, 4.04], [7.87, 6.8, 4.04], [5.64, 5.51, 4.04], [12.39, 6.81, 4.04], [7.91, 1.59, 4.04], [5.62, 2.88, 4.04], [3.39, 1.59, 4.03], [10.14, 2.88, 4.04], [2.27, 3.53, 6.31], [9.03, 4.83, 6.33], [6.79, 3.53, 6.32], [4.5, 4.83, 6.3], [4.51, 7.45, 6.32], [6.78, 0.91, 6.32], [9.03, 7.45, 6.32], [2.25, 0.91, 6.3], [3.41, 1.54, 8.54], [10.17, 2.84, 8.61], [7.93, 1.54, 8.64], [5.67, 2.86, 8.56], [5.67, 5.48, 8.58], [12.42, 6.77, 8.6], [10.19, 5.48, 8.6], [7.92, 6.78, 8.62], [2.38, 0.8, 10.8], [4.55, 7.36, 10.84], [6.82, 3.4, 10.86], [4.58, 4.79, 10.77], [2.32, 3.47, 10.82], [9.1, 4.74, 10.86], [8.9, 5.23, 13.24], [7.45, 2.68, 13.26], [10.44, 7.85, 13.28], [5.98, 5.3, 13.21], [4.43, 2.62, 13.15], [7.36, 7.83, 13.19], [2.89, 5.25, 13.18], [1.38, 2.64, 13.23], [4.42, 7.88, 13.29], [8.92, 6.98, 15.76], [7.44, 4.37, 15.82], [5.95, 1.76, 15.78], [5.92, 6.99, 15.82], [4.44, 4.37, 15.73], [2.92, 1.75, 15.73], [11.96, 6.98, 15.8], [10.44, 4.36, 15.77], [8.95, 1.76, 15.82], [4.45, 0.88, 18.28], [7.44, 6.09, 18.34], [5.95, 3.49, 18.34], [1.45, 0.88, 18.31], [4.44, 6.1, 18.31], [2.94, 3.48, 18.27], [7.46, 0.88, 18.32], [10.44, 6.1, 18.29], [8.95, 3.49, 18.35], [10.19, 8.1, 10.99]], "top_of_the_easiest_route_A": [[0.6, 0.37, 23.58], [5.13, 0.35, 23.55], [2.84, 4.3, 23.55], [7.38, 4.29, 23.73], [2.94, 1.72, 21.39], [5.98, 6.99, 21.56], [4.38, 4.33, 21.5], [9.02, 1.74, 21.56], [11.99, 6.96, 21.32], [10.52, 4.35, 21.49], [5.92, 1.68, 21.5], [8.99, 6.99, 21.49], [7.46, 4.34, 21.49], [2.88, 1.68, 23.28], [9.58, 2.96, 23.5], [7.33, 1.66, 23.64], [5.14, 2.99, 23.62], [5.07, 5.56, 23.64], [11.91, 6.91, 23.2], [9.64, 5.6, 23.67], [7.32, 6.86, 23.5], [4.45, 2.6, 20.82], [7.48, 7.83, 20.81], [5.95, 5.2, 20.93], [1.46, 2.62, 20.82], [4.48, 7.85, 20.84], [2.94, 5.21, 20.77], [7.46, 2.6, 20.94], [10.46, 7.82, 20.77], [8.96, 5.22, 20.91], [6.76, 6.15, 1.82], [11.29, 6.14, 1.81], [4.51, 2.22, 1.79], [9.03, 2.23, 1.82], [7.93, 4.15, 4.08], [3.41, 4.14, 4.05], [5.68, 0.23, 4.05], [1.17, 0.23, 4.06], [9.11, 2.14, 6.32], [4.59, 2.14, 6.3], [11.34, 6.07, 6.31], [6.83, 6.07, 6.32], [1.24, 0.14, 8.59], [5.76, 0.16, 8.54], [3.47, 4.06, 8.53], [7.98, 4.06, 8.58], [6.9, 5.99, 10.87], [11.45, 6.01, 10.74], [4.61, 2.09, 10.69], [9.23, 1.96, 10.92], [7.37, 4.44, 13.98], [5.9, 1.81, 13.85], [8.87, 7.06, 13.85], [4.37, 4.43, 13.82], [2.85, 1.81, 13.85], [5.85, 7.05, 13.96], [10.34, 4.44, 13.81], [8.88, 1.83, 13.91], [11.89, 7.06, 13.87], [7.4, 6.15, 16.45], [5.89, 3.53, 16.44], [4.4, 0.93, 16.38], [4.38, 6.14, 16.42], [2.88, 3.54, 16.36], [1.4, 0.93, 16.43], [10.4, 6.14, 16.38], [8.91, 3.54, 16.45], [7.41, 0.92, 16.43], [7.43, 7.85, 18.93], [5.91, 5.25, 19.0], [4.42, 2.63, 18.93], [4.43, 7.87, 18.94], [2.9, 5.24, 18.89], [1.41, 2.64, 18.94], [10.43, 7.86, 18.9], [8.94, 5.25, 18.98], [7.43, 2.62, 19.0], [9.02, 7.47, 1.74], [2.24, 0.91, 1.71], [4.52, 7.46, 1.72], [6.76, 0.89, 1.78], [6.78, 3.53, 1.84], [4.47, 4.84, 1.78], [2.27, 3.53, 1.74], [9.02, 4.84, 1.83], [10.21, 5.46, 4.04], [7.91, 6.75, 4.04], [5.68, 5.46, 4.04], [12.44, 6.76, 4.05], [7.95, 1.54, 4.04], [5.66, 2.83, 4.04], [3.43, 1.54, 4.03], [10.18, 2.83, 4.04], [2.33, 3.46, 6.32], [9.09, 4.76, 6.34], [6.85, 3.46, 6.35], [4.57, 4.75, 6.31], [4.58, 7.37, 6.31], [6.84, 0.84, 6.3], [9.09, 7.37, 6.31], [2.32, 0.83, 6.31], [3.49, 1.46, 8.56], [10.24, 2.75, 8.65], [8.03, 1.45, 8.57], [5.75, 2.77, 8.59], [5.75, 5.38, 8.61], [12.5, 6.66, 8.58], [10.25, 5.35, 8.66], [8.0, 6.66, 8.59], [9.22, 7.28, 10.78], [2.48, 0.78, 10.82], [4.62, 7.22, 10.84], [6.86, 0.79, 10.73], [4.64, 4.64, 10.78], [2.38, 3.42, 10.82], [8.78, 5.33, 13.18], [7.38, 2.75, 13.32], [10.39, 7.91, 13.14], [5.91, 5.34, 13.24], [4.36, 2.67, 13.14], [7.32, 7.88, 13.24], [2.84, 5.31, 13.16], [1.34, 2.69, 13.21], [4.38, 7.93, 13.3], [8.9, 7.03, 15.76], [7.4, 4.41, 15.84], [5.91, 1.8, 15.77], [5.88, 7.02, 15.82], [4.39, 4.41, 15.74], [2.88, 1.8, 15.74], [11.92, 7.02, 15.77], [10.38, 4.41, 15.74], [8.91, 1.8, 15.82], [4.43, 0.9, 18.28], [7.42, 6.11, 18.34], [5.92, 3.51, 18.34], [1.42, 0.9, 18.31], [4.41, 6.12, 18.31], [2.91, 3.51, 18.27], [7.44, 0.9, 18.32], [10.43, 6.12, 18.28], [8.93, 3.51, 18.35], [7.6, 3.72, 11.08]]}, "run_times": ["search for forms and paths on the learned potential PET-MAD (143 atoms): 2,087 s on 16 vCPUs (AMD EPYC).", "r²SCAN relaxations of forms, paths and saddles in the DFT code, 10 runs (143 atoms): 9 to 176 s each on one H100.", "force constants on the learned potential PET-MAD, from which DFT's optimiser starts, 6 runs (143 atoms): 41 to 274 s each on 8 vCPUs (AMD EPYC, Intel Xeon).", "search for forms and paths on the learned potential PET-MAD, 15 runs (80 to 143 atoms): 3 to 277 s each on 8 vCPUs (AMD EPYC, Intel Xeon).", "r²SCAN single point, with a search for lower electronic states, in the DFT code, 6 runs (143 to 432 atoms): 33 to 69 s each on one H100.", "PBEsol stresses of the perfect crystal, for its lattice, in the DFT code (3 atoms): 20 s on 16 vCPUs (AMD EPYC).", "PBEsol single point, with a search for lower electronic states, in the DFT code, 4 runs (143 to 432 atoms): 20 to 35 s each on one H100.", "RPBE stresses of the perfect crystal, for its lattice, in the DFT code (3 atoms): 19 s on 16 vCPUs (AMD EPYC).", "RPBE single point, with a search for lower electronic states, in the DFT code, 4 runs (143 to 432 atoms): 20 to 40 s each on one H100.", "r²SCAN single point, with a search for lower electronic states, in the DFT code (144 atoms): 37 s on one H200.", "PBEsol single point, with a search for lower electronic states, in the DFT code (144 atoms): 16 s on one H200.", "RPBE single point, with a search for lower electronic states, in the DFT code (144 atoms): 18 s on one H200.", "r²SCAN relaxations of forms, paths and saddles in the DFT code, 7 runs (80 atoms): 74 to 506 s each on 8 vCPUs (AMD EPYC, AMD EPYC 9755).", "r²SCAN single point, with a search for lower electronic states, in the DFT code, 11 runs (80 to 81 atoms): 231 to 440 s each on 8 vCPUs (AMD EPYC, AMD EPYC 9755).", "PBEsol single point, with a search for lower electronic states, in the DFT code, 6 runs (80 to 81 atoms): 78 to 187 s each on 8 vCPUs (AMD EPYC, AMD EPYC 9755).", "RPBE single point, with a search for lower electronic states, in the DFT code, 6 runs (80 to 81 atoms): 99 to 323 s each on 8 vCPUs (AMD EPYC, AMD EPYC 9755).", "r²SCAN relaxation (80 atoms): 79 s on 8 vCPUs (AMD EPYC 9755).", "rev-vdW-DF2 stresses of the perfect crystal, for its lattice, in the DFT code (3 atoms): 36 s on 16 vCPUs (Intel Xeon).", "rev-vdW-DF2 single point, with a search for lower electronic states, in the DFT code, 2 runs (80 to 81 atoms): 112 to 173 s each on 8 vCPUs (AMD EPYC, AMD EPYC 9755).", "r²SCAN relaxation (431 atoms): 16 s on one H100.", "rev-vdW-DF2 single point, with a search for lower electronic states, in the DFT code, 2 runs (431 to 432 atoms): 25 to 34 s each on one H100."]}